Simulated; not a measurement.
{"formula": "Bi2Pd3RhO8", "space_group": "P-1", "property": "Bader charges", "method": {"name": "r²SCAN, with Bader's analysis of the density", "program": "our DFT code", "known_error": "In our tests on over 100 crystals, our DFT code's and VASP's mean charges of an element differed by 0.01 e in the median, and by about 0.3 e at most, in perchlorates, where our DFT code's match a calculation with all the electrons."}, "notes": ["Sites are numbered by element in the order of the structure's list, and are given only where an element's atoms differ by 0.05 e or more.", "A Bader charge is not an oxidation state: in a salt it's usually smaller, and in an alloy it also counts how the atoms share the space.", "Our own script averages the atoms' charges, and gives any maximum of the density on a bond between two like atoms of a non-metal or metalloid to those atoms.", "Electrons between the atoms, as in an electride, count as an atom's unless the density has a maximum there.", "The values leave out spin–orbit coupling."], "structure": {"cell": {"a": 5.596, "b": 6.06, "c": 6.455, "alpha": 114.63, "beta": 96.45, "gamma": 110.57}, "sites": [["Bi", "2i", 0.3611, 0.2459, 0.6511], ["Pd", "1a", 0, 0, 0], ["Pd", "1d", 0.5, 0, 0], ["Pd", "1g", 0, 0.5, 0.5], ["Rh", "1c", 0, 0.5, 0], ["O", "2i", 0.0169, 0.8642, 0.2393], ["O", "2i", 0.1463, 0.3967, 0.2273], ["O", "2i", 0.3371, 0.861, 0.6471], ["O", "2i", 0.3785, 0.6477, 0.9922]], "relaxed_in": "r²SCAN", "starting_structure": "a guess, made by putting other elements into another crystal's structure, and relaxing or resizing it with learned potentials"}, "values": {"mean_charges_e": {"Bi": 1.93, "Pd": 0.95, "Rh": 1.42, "O": -1.02}, "charges_of_unlike_sites_e": {"Pd1": 0.97, "Pd2": 0.98, "Pd3": 0.89, "O1": -1.05, "O2": -0.95, "O3": -1.03, "O4": -1.04}, "mean_basin_volumes_Å3": {"Bi": 18.0, "Pd": 14.3, "Rh": 11.3, "O": 10.9}}, "ground_state": {"method": "r²SCAN", "program": "our DFT code", "energy_above_hull_meV_per_atom": 0, "magnetic_order": "none"}, "notes_on_the_results": {"notes": ["The remaining notes are on the crystal's structure and ground state.", "The ground state's Fermi level lies about 0.5 eV below a gap of about 0.6 eV, with 1 hole between them for every 14 atoms."]}, "run_times": {"this_property": ["Our DFT code, r²SCAN single point with Bader charges (14 atoms, 576 k-points): 30 s on 16 vCPUs (AMD EPYC)."]}}